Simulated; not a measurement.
{"reaction": "Si2H6 + Br → SiH3SiH2 + HBr", "what": "Abstraction in the gas: Br takes H from Si.", "about": "One reaction of two uncharged molecules in the gas. The first is a precursor for atomic layer or chemical vapour deposition, a fragment of one or the product of its earlier exchanges, and the other a co-reactant, etchant, by-product or radical that it may meet. Such reactions run where doses overlap, and are only analogues of those on a surface. The reaction was listed by rule, so the same pair may react faster in another way, and its molecules may never have been made. Each is taken as a monomer, though some, such as BH3 and many of Al's, dimerise. Formulas show which atoms are joined, and no multiple bonds.", "method": {"program": "PySCF 2.15.1, in Gaussian basis sets with density fitting. Elements beyond Kr have scalar-relativistic core potentials, and lighter ones no relativity.", "search": "The learned potential OrbMol-v2 searched each molecule's shapes, conformers and spins. It sought the path from random guesses with the bonds half made, and by drawing the free molecules together, and followed each saddle down on both sides. Isomers of one complex are taken to interconvert freely.", "structures": "The lowest few forms of each molecule and the lowest path's saddles were relaxed in ωB97X-D3(BJ), in def2-TZVP with def2-SVP on C and H. So were that path's intermediates, and the reactants' complex and the deepest one where the potential binds them by over 34 kJ/mol, in one whole spin. That functional also gave the harmonic vibrations (by finite differences), the dipoles, the Mayer bond orders and the Hirshfeld charges, whose free atoms are spherical, spin-restricted Hartree–Fock ones.", "energies": "Single points on those structures in def2-TZVPD, with no counterpoise correction. ωB97M-V is the main method, and each molecule has the spin that is lowest in it. Open shells are unrestricted, and so is a singlet saddle, pair's complex or molecule with a partly filled d shell, where ωB97X-D3(BJ) finds that lower. Those states were tested for stability only in that functional, from which the others start. The d⁰ molecules of Cr, Ru and Os were tested too, unless a doubt says otherwise, but are taken as open shells only where all four functionals prefer that by 8 kJ/mol or more, since exact exchange favours it. Other singlet molecules are restricted and untested. r²SCAN has no exact exchange, and usually puts barriers too low. Spin–orbit coupling is left out, but for the levels of free O, OH and halogen atoms, which are from separate first-order PBE0 runs in our DFT code.", "CCSD(T)": "On restricted Hartree–Fock orbitals with a frozen core, in def2-TZVPP, plus MP2's change on going to def2-QZVPP. It isn't extrapolated to a complete basis. Transition metals' outer s and p shells, and the d shells of Ga to Br and In to I, are correlated in these valence bases with no counterpoise correction, which overbinds their saddles and complexes (by up to 26 kJ/mol, or 39%, in a few tests in MP2).", "thermal_terms": "Ideal gases at 1 bar, of rigid rotors with unscaled harmonic vibrations, each in one conformer. The entropy of modes under about 100 cm⁻¹ is damped by Grimme's formula. All the methods share these terms."}, "known_errors": ["Against measurements on small molecules, ωB97M-V missed three of our five marks. Its reaction enthalpies are off by 7 kJ/mol on average (8%) in 27 cases with no transition metal, which passed, and by 20 (24%) in 14 with one, which missed. Its 16 rates of abstraction are off threefold on average, which passed. Its 12 other rates are off twentyfold, and their changes between like cases by 106%, which missed. The worst are its only two of transition metals: Ti(NMe2)4 with NH3 is ten million times too slow, for no known reason, and Fe(CO)4 with H2, which changes spin, 20,000 times too fast. Its 20 activation energies are off by 7 kJ/mol (42%), which missed. In that order CCSD(T), which lacks that Ti case, is off by 6%, 16%, elevenfold, eightfold and 21%. Four more cases have no calculated rate. Nearly all the rates are of silanes and germanes, and none is of Mo, W, Ru, Rh or Ir, nor of an exchange between centres, a silylation, an addition to an oxo or a transfer of O.", "In 47 random cases with a rate, most of them small, a separate search from other random starts gave one over ten times higher in 1 (2%), by 300,000 times, and over ten times lower in 2.", "DFT refines only the potential's lowest saddle for a stage, unless that fails. "], "molecules": {"Si2H6": {"spin": "singlet", "reacting_bonds": ["Si–H 1.49 Å, order 0.95"], "charges_e": ["Si +0.20"], "dipole_D": 0.0, "symmetry_number": 6}, "Br": {"spin": "doublet", "dipole_D": 0.0, "symmetry_number": 1}, "SiH3SiH2": {"spin": "doublet", "dipole_D": 0.06, "symmetry_number": 1}, "HBr": {"spin": "singlet", "reacting_bonds": ["Br–H 1.42 Å, order 0.99"], "charges_e": ["Br -0.10"], "dipole_D": 0.95, "symmetry_number": 1}}, "reaction_enthalpy_at_298_K_kJ_mol": {"ωB97M-V": 16.3, "PW6B95-D3(BJ)": 6.7, "PBE0-D3(BJ)": -3.0, "r²SCAN-D4": -9.9, "CCSD(T)": 6.4, "range": "26.2 kJ/mol, 310% of their mean size", "signs": "differ"}, "of_which_zero_point_kJ_mol": -8.7, "reaction_entropy_at_298_K_J_mol_K": 41.2, "ωB97M-V_reaction_free_energy_at_1_bar_kJ_mol": {"100 °C": 0.9, "200 °C": -3.3, "300 °C": -7.5, "400 °C": -11.7}, "paths": [{"whole_spin": "doublet", "tries": 216, "path": "The lowest found, which DFT didn't confirm whole, so it has no rate. A lower one may exist.", "stages": [{"no_saddle_in_DFT": "The potential has one between the reactants' complex and the products' complex. DFT converged no saddle from it.", "electronic_energy_of_the_potentials_saddle_over_the_free_reactants_kJ_mol": {"ωB97M-V": 0.7, "PW6B95-D3(BJ)": -17.1, "PBE0-D3(BJ)": -30.6, "r²SCAN-D4": -37.4, "range": "38.1 kJ/mol, 178% of their mean size", "signs": "too near zero to tell"}}]}], "run_times": ["search over shapes, conformers and spins, with the learned potential OrbMol-v2, 3 runs (2 to 8 atoms): 13 to 16 s each on 4 vCPUs (AMD EPYC, Intel Xeon).", "ωB97X-D3(BJ) relaxations and vibrations, and single points in four functionals, in PySCF, 4 runs (1 to 8 atoms): 7 to 95 s each on 4 vCPUs (AMD EPYC).", "search for a reaction's path, with the learned potential OrbMol-v2, 2 runs (9 atoms): 147 to 433 s each on 16 vCPUs (AMD EPYC, Intel Xeon).", "ωB97X-D3(BJ) saddle search and vibrations, and single points in four functionals, in PySCF (9 atoms): 1,063 s on 8 vCPUs (AMD EPYC).", "CCSD(T) in a triple-zeta basis, and MP2 in that and a quadruple-zeta one, in PySCF, 4 runs (1 to 8 atoms): 5 to 119 s each on 4 vCPUs (AMD EPYC)."]}